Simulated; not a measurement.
{"formula": "Ca3La4O9", "space_group": "R3", "property": "phonon spectrum", "method": {"name": "harmonic phonons by finite displacements in r²SCAN", "program": "Our DFT code for the forces and phonopy 4.13 for the interpolation, with our own scripts for the force constants and sums", "known_error": "In our tests of r²SCAN, 11 of 136 crystals with a measured structure had an imaginary mode, and in 7 crystals whose lowest mode was at 20i to 73i cm⁻¹, VASP's lay within 9 cm⁻¹ of it."}, "notes": ["The force constants are from frozen waves at 4 distinct wavevectors, on a superlattice that is at least 12 Å across.", "The LO–TO splitting is from Born charges and ε∞ found by perturbation theory in our DFT code with r²SCAN.", "The zone's boundary is listed only where a wave doubles the cell.", "The dispersion's lines are in the reciprocal axes of the conventional cell, and run from Γ up to the wave that doubles the primitive cell. A point with * is interpolated, which is least sure for the lowest branches, and can make a real mode imaginary. At ζ = 0 the longitudinal modes have their shift for that direction. A mode with * that lies below the lowest calculated one may be the interpolation's own error.", "A negative frequency is an imaginary one.", "Wavevectors q are in the reciprocal axes of the conventional cell.", "The remaining notes are on the crystal's structure and ground state.", "The gap in r²SCAN is typically 20 to 30% too narrow, by our tests."], "caution": "Some of these results are doubtful; see the notes after them.", "structure": {"cell": {"a": 6.029, "c": 26.612}, "sites": [["Ca", "3a", 0, 0, 0], ["Ca", "3a", 0, 0, 0.1808], ["Ca", "3a", 0, 0, 0.5635], ["La", "3a", 0, 0, 0.3064], ["La", "3a", 0, 0, 0.4365], ["La", "3a", 0, 0, 0.7376], ["La", "3a", 0, 0, 0.8722], ["O", "9b", 0.0229, 0.6668, 0.036], ["O", "9b", 0.0269, 0.3381, 0.9225], ["O", "9b", 0.0233, 0.6948, 0.4857]], "relaxed_in": "r²SCAN", "starting_structure": "a guess, made by putting other elements into a known structure and scaling its cell"}, "values": {"has_imaginary_modes": true, "most_imaginary_frequency_cm-1": -83, "most_imaginary_at": "Γ", "highest_frequency_cm-1": 603, "optical_frequencies_at_gamma_cm-1": [-83, -83, 41, 41, 67, 99, 99, 109, 111, 118, 118, 137, 165, 168, 168, 198, 208, 208, 211, 219, 219, 251, 257, 257, 270, 270, 281, 311, 311, 334, 334, 356, 356, 366, 366, 366, 392, 392, 392, 404, 404, 407, 464, 566, 603], "frequencies_at_zone_boundary_cm-1": {"q = (1/2, 0, 1/2)": [-79, -41, 27, 45, 65, 73, 81, 89, 90, 94, 100, 107, 115, 121, 142, 151, 155, 169, 178, 189, 198, 205, 220, 227, 233, 242, 251, 275, 280, 289, 308, 309, 319, 334, 336, 344, 354, 362, 371, 378, 391, 431, 445, 456, 508, 541, 574, 576], "q = (0, 1/2, 1)": [-77, -44, 52, 58, 68, 76, 78, 90, 93, 100, 104, 110, 115, 122, 123, 141, 147, 174, 181, 186, 200, 202, 214, 227, 233, 247, 255, 272, 281, 288, 305, 312, 316, 336, 341, 342, 358, 359, 373, 381, 389, 431, 446, 460, 503, 533, 572, 579], "q = (0, 0, 3/2)": [-75, -75, 26, 26, 47, 47, 69, 69, 79, 93, 108, 114, 120, 133, 133, 168, 168, 179, 200, 200, 217, 228, 228, 240, 249, 249, 274, 274, 276, 311, 311, 325, 334, 334, 356, 356, 362, 366, 366, 390, 390, 399, 406, 406, 412, 559, 597, 601]}, "dispersion_cm-1": {"(ζ, 0, 0)": {"ζ = 0": [-83, -36, 0, 0, 0, 41, 45, 67, 99, 109, 110, 111, 118, 120, 137, 165, 168, 170, 198, 208, 209, 211, 219, 220, 251, 257, 263, 270, 271, 281, 311, 323, 334, 350, 356, 366, 366, 366, 380, 392, 392, 403, 404, 407, 464, 566, 576, 603], "ζ = 1/8*": [-84, -37, 8, 19, 40, 48, 56, 69, 98, 105, 109, 112, 117, 120, 138, 162, 164, 169, 196, 205, 207, 210, 220, 221, 242, 258, 264, 268, 275, 284, 310, 323, 330, 341, 352, 358, 363, 375, 377, 386, 396, 403, 408, 423, 472, 564, 575, 599], "ζ = 3/4*": [-82, -51, 34, 42, 58, 68, 70, 83, 90, 99, 106, 114, 120, 132, 140, 153, 156, 170, 187, 196, 201, 204, 227, 233, 239, 249, 257, 272, 279, 287, 313, 318, 325, 334, 344, 350, 355, 364, 374, 388, 394, 412, 428, 441, 471, 553, 581, 588], "ζ = 3/2": [-77, -44, 52, 58, 68, 76, 78, 90, 93, 100, 104, 110, 115, 122, 123, 141, 147, 174, 181, 186, 200, 202, 214, 227, 233, 247, 255, 272, 281, 288, 305, 312, 316, 336, 341, 342, 358, 359, 373, 381, 389, 431, 446, 460, 503, 533, 572, 579]}, "(ζ, ζ, 0)": {"ζ = 0": [-83, -36, 0, 0, 0, 41, 45, 67, 99, 109, 110, 111, 118, 120, 137, 165, 168, 170, 198, 208, 209, 211, 219, 220, 251, 257, 263, 270, 271, 281, 311, 323, 334, 350, 356, 366, 366, 366, 380, 392, 392, 403, 404, 407, 464, 566, 576, 603], "ζ = 1/6*": [-87, -29, 14, 46, 53, 64, 73, 86, 97, 100, 109, 113, 115, 121, 134, 141, 157, 171, 189, 194, 198, 206, 219, 226, 238, 248, 267, 270, 277, 285, 309, 317, 324, 334, 341, 349, 357, 367, 370, 387, 394, 418, 429, 445, 491, 553, 574, 589], "ζ = 1/3*": [-85, -47, 49, 64, 68, 71, 77, 81, 86, 94, 98, 104, 108, 119, 129, 143, 153, 166, 181, 187, 198, 217, 230, 236, 240, 243, 250, 261, 280, 282, 303, 309, 318, 336, 336, 339, 359, 364, 371, 375, 384, 439, 454, 457, 511, 532, 572, 576], "ζ = 1/2": [-77, -44, 52, 58, 68, 76, 78, 90, 93, 100, 104, 110, 115, 122, 123, 141, 147, 174, 181, 186, 200, 202, 214, 227, 233, 247, 255, 272, 281, 288, 305, 312, 316, 336, 341, 342, 358, 359, 373, 381, 389, 431, 446, 460, 503, 533, 572, 579]}, "(0, 0, ζ)": {"ζ = 0": [-83, -83, 0, 0, 0, 41, 41, 73, 99, 99, 111, 118, 118, 125, 152, 168, 168, 198, 201, 208, 208, 219, 219, 245, 257, 257, 258, 270, 270, 311, 311, 333, 334, 334, 356, 356, 366, 366, 367, 392, 392, 396, 404, 404, 410, 560, 596, 603], "ζ = 1/8*": [-83, -82, 2, 4, 9, 39, 42, 73, 97, 101, 111, 117, 119, 125, 152, 167, 169, 195, 204, 208, 208, 217, 221, 245, 255, 258, 259, 270, 271, 311, 311, 333, 333, 334, 356, 356, 366, 366, 367, 392, 392, 396, 404, 404, 410, 560, 596, 603], "ζ = 3/4*": [-80, -78, 15, 21, 34, 48, 55, 76, 80, 91, 111, 116, 125, 128, 146, 166, 171, 180, 203, 204, 217, 217, 233, 238, 246, 257, 270, 272, 273, 310, 312, 328, 332, 335, 356, 356, 365, 366, 366, 390, 391, 397, 405, 405, 411, 559, 596, 602], "ζ = 3/2": [-75, -75, 26, 26, 47, 47, 69, 69, 79, 93, 108, 114, 120, 133, 133, 168, 168, 179, 200, 200, 217, 228, 228, 240, 249, 249, 274, 274, 276, 311, 311, 325, 334, 334, 356, 356, 362, 366, 366, 390, 390, 399, 406, 406, 412, 559, 597, 601]}}, "density_of_states": {"bin_width_cm-1": 40, "percent_of_modes": [2, 9, 12, 8, 8, 9, 9, 7, 9, 9, 4, 3, 2, 2, 4, 0], "percent_imaginary": 4.2}, "mean_frequency_cm-1": null, "zero_point_energy_meV_per_atom": null, "vibrational_entropy_J_per_K_mol_atoms": null, "isochoric_heat_capacity_J_per_K_mol_atoms": null}, "ground_state": {"method": "r²SCAN", "program": "our DFT code", "energy_above_hull_meV_per_atom": 186, "magnetic_order": "none"}, "notes_on_the_results": {"notes": ["There are imaginary modes at 4 of the 4 wavevectors that were calculated. The lowest calculated mode is 83i cm⁻¹ at Γ. It has 81% of its kinetic energy on O and 13% on Ca. O moves furthest. So the crystal would distort at 0 K, unless zero-point motion prevents it. Heat can make such a structure stable, which harmonic phonons can't show.", "The optical frequencies at Γ are without the shift of the longitudinal modes, which takes none above the highest.", "The sums over the modes don't count as values, since they need every mode to be real. With every imaginary mode, which is 4.2% of all, taken as a real one of the same size, the sums over the zone give a mean frequency of 248 cm⁻¹, a zero-point energy of 46.1 meV per atom, and at 298 K an entropy of 28.0 and a heat capacity of 21.6 J/(K·mol of atoms). The lowest gap in the spectrum runs from 511 to 531 cm⁻¹.", "The remaining notes are on the crystal's structure and ground state.", "The crystal's relaxation moved far from the starting structure."]}, "run_times": {"this_property": ["Our DFT code, r²SCAN single point, 33 runs (16 atoms, 32 k-points): 15 to 22 s each on 4 vCPUs (AMD EPYC), summing to 11 min.", "Our DFT code, r²SCAN single point, 112 runs (32 atoms, 16 k-points): 9 to 20 s each on 16 vCPUs (AMD EPYC), summing to 27 min.", "Our DFT code, r²SCAN DFPT permittivity and Born charges with their ground state (16 atoms, 32 k-points, further k-points of its own for the field's response): 11 s on 16 vCPUs (AMD EPYC).", "phonopy, phonon spectrum and thermal properties from given force constants (16 atoms): 18 s on 4 vCPUs (Intel Xeon).", "phonopy, phonon density of states from given force constants (16 atoms): 8 s on 4 vCPUs (Intel Xeon).", "phonopy, phonon dispersion from given force constants (16 atoms): 2 s on 4 vCPUs (Intel Xeon).", "Together these used 8.1 vCPU-hours."]}}